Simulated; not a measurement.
{"property": "energy of slip along a plane", "host": "IrAl", "host_structure": "B2", "slip": "slip by 1/2[1 -1 1] on (1 1 0)", "condition": "+2% of biaxial strain", "series": ["The slip by 1/2[1 -1 1] on (1 1 0) in B2 IrAl, by biaxial strain"], "definition": "It's the generalised stacking-fault energy: the excess over the perfect crystal, for each unit of area, as the crystal above a plane slips on that below. Its highest value is the unstable fault energy, and isn't a dislocation's Peierls barrier. On the straight path the atoms and the cell relax only along the normal. No atom relaxes along the vector, and the plane keeps its smallest cell, so a lower route may exist. The strain lies in the fault's plane, and the crystal is free along the normal.", "method": "r²SCAN, with plane waves and PAW, in a leaning periodic cell of 22 atoms with no vacuum, and one slip plane in its 23 Å. The learned potential PET-MAD mapped 99 shifts, up to 0.9 Å to either side of the straight path, in the unstrained neutral crystal. It found no route over 4% lower, and r²SCAN's top fell by under 2% when it was shaken and freed sideways. The plane waves faded out smoothly about a cutoff of 570 eV, with Gaussian smearing of 0.2 eV, and energies are taken to zero width. It was relaxed on 11×8×1 (generalised) k-points, and its energy is on 18×13×2 (generalised). The DFT code's search for lower electronic states ran on each final structure, and included magnetic ones. PBEsol, RPBE and LDA repeated the highest points and the end as single points on r²SCAN's structures, at 330, 330 and 330 eV. The structures were scaled by 0.999 for PBEsol, 1.013 for RPBE and 0.992 for LDA, which brings the pure host to that functional's own volume. There is no spin–orbit coupling, and no vibration or temperature. Neighbours are listed out to 3.16 Å, or to 1.22 times the nearest one's distance if that is more.", "known_errors": "The energy of slip hasn't been checked against measurements. Cells half as long again moved six curves' tops by 0.3% on average. A search on a wider grid, with about four times the points, found no lower unbroken path for any of 20 curves drawn at random. The effect of strain or of carriers hasn't been checked against measurements.", "geometry_r2SCAN": {"vector_in_the_printed_cells_ang": [-1.527, -2.159, 0.0], "its_length_ang": 2.644, "gap_between_the_atomic_planes_ang": 2.083}, "straight_path": {"highest_energy_mJ_per_m2": {"r2SCAN": 1612, "PBEsol": 1540, "RPBE": 1401, "LDA": 1588}, "agreement": "The methods agree on the sign. They span 211, or 14% of their mean size.", "its_share_of_the_vector": 1.0, "remark": "The energy rises to the end, so no barrier holds the fault there.", "steepest_slope_r2SCAN_GPa": 12.69, "curve_r2SCAN": {"share_of_the_vector": [0.1, 0.2, 0.3, 0.4, 0.5, 0.6, 0.7, 0.8, 0.9, 1.0], "energy_mJ_per_m2": [186, 515, 785, 997, 1139, 1241, 1350, 1473, 1575, 1612], "restoring_stress_GPa": [12.13, 11.77, 9.32, 6.86, 4.47, 3.76, 4.37, 4.4, 2.81, 0.0], "expansion_along_the_normal_ang": [0.04, 0.13, 0.2, 0.26, 0.29, 0.31, 0.32, 0.34, 0.35, 0.36], "shortest_distance_across_the_plane_ang": ["Ir–Al 2.53", "Al–Ir 2.55", "Ir–Al 2.58", "Al–Ir 2.64", "Al–Al 2.62", "Al–Al 2.62", "Al–Al 2.63", "Al–Al 2.68", "Al–Al 2.74", "Al–Al 2.82"]}, "at_the_highest_point_r2SCAN": {"on_the_coarser_mesh_mJ_per_m2": 1647, "nearest_inequivalent_atoms": [{"element": "Al", "height_ang": -3.3, "neighbours_ang": "2 Ir at 2.520, 2 Ir at 2.624, 4 Ir at 2.645, 2 Al at 2.997, 2 Al at 3.021, 2 Al at 3.054", "bader_charge_e": 2.31}, {"element": "Ir", "height_ang": -1.3, "neighbours_ang": "2 Al at 2.520, 4 Al at 2.645, 2 Ir at 2.945, 2 Ir at 2.997, 2 Ir at 3.054", "bader_charge_e": -2.18}, {"element": "Al", "height_ang": 1.15, "neighbours_ang": "2 Ir at 2.638, 4 Ir at 2.645, 2 Al at 2.821, 2 Al at 2.997, 2 Al at 3.054", "bader_charge_e": 1.97}, {"element": "Ir", "height_ang": 1.22, "neighbours_ang": "2 Al at 2.520, 4 Al at 2.645, 2 Ir at 2.945, 2 Ir at 2.997, 2 Ir at 3.054", "bader_charge_e": -2.18}, {"element": "Al", "height_ang": 3.23, "neighbours_ang": "2 Ir at 2.520, 2 Ir at 2.624, 4 Ir at 2.645, 2 Al at 2.997, 2 Al at 3.021, 2 Al at 3.054", "bader_charge_e": 2.31}, {"element": "Ir", "height_ang": 3.3, "neighbours_ang": "2 Al at 2.549, 2 Al at 2.638, 4 Al at 2.645, 2 Ir at 2.985, 2 Ir at 2.997, 2 Ir at 3.054", "bader_charge_e": -2.21}], "cell_ang": [[3.054, 0.0, 0.0], [0.0, 4.318, 0.0], [-1.527, 0.0, 23.279]], "atoms_ang": ["Ir 0.000 2.159 0.842", "Al 1.527 0.000 0.847", "Ir 0.000 0.000 2.921", "Al 1.527 2.159 2.937", "Ir 0.000 2.159 5.001", "Al 1.527 0.000 5.022", "Ir 0.000 0.000 7.063", "Al 1.527 2.159 7.135", "Ir 0.000 2.159 9.141", "Al 1.527 0.000 9.214", "Ir 1.527 2.159 11.659", "Al 0.000 0.000 11.586", "Ir 1.527 0.000 13.737", "Al 0.000 2.159 13.664", "Ir 1.527 2.159 15.798", "Al 0.000 0.000 15.778", "Ir 1.527 0.000 17.879", "Al 0.000 2.159 17.862", "Ir 1.527 2.159 19.957", "Al 0.000 0.000 19.953", "Ir 1.527 0.000 22.039", "Al 0.000 2.159 22.039"]}}, "energy_at_the_straight_path's_end_mJ_per_m2": {"r2SCAN": 1612, "PBEsol": 1540, "RPBE": 1401, "LDA": 1588}, "perfect_crystal_r2SCAN": {"space_group": "Pm-3m (221)", "unstrained_cell_to_which_the_indices_refer": {"a_ang": 2.994, "b_ang": 2.994, "c_ang": 2.994, "alpha": 90.0, "beta": 90.0, "gamma": 90.0}, "bulk_modulus_at_fixed_shape_and_sites_GPa": 250, "stress_xx_yy_zz_GPa_tension_positive": [6.4, 9.3, 0.0], "atoms": [{"element": "Ir", "neighbours_ang": "4 Al at 2.583, 4 Al at 2.644, 4 Ir at 3.000, 2 Ir at 3.054", "bader_charge_e": -2.31}, {"element": "Al", "neighbours_ang": "4 Ir at 2.583, 4 Ir at 2.644, 4 Al at 3.000, 2 Al at 3.054", "bader_charge_e": 2.31}]}, "run_times": ["r²SCAN relaxation of the perfect crystal, in the DFT code (2 atoms): 17 s on 8 vCPUs (AMD EPYC).", "a search of paths of slip on the learned potential PET-MAD (12 atoms): 20 s on 16 vCPUs (Intel Xeon).", "r²SCAN single points of the perfect crystal, in the DFT code (22 atoms): 407 s on 8 vCPUs (AMD EPYC).", "r²SCAN relaxations and single points along a slip, in the DFT code, 2 runs (22 atoms): 871 to 5,335 s each on 16 vCPUs (Intel Xeon Platinum 8488C).", "PBEsol search for the perfect crystal's volume, in the DFT code (2 atoms): 5 s on 8 vCPUs (AMD EPYC).", "PBEsol single points on r²SCAN's structures, in the DFT code (22 atoms): 139 s on 16 vCPUs (Intel Xeon).", "RPBE search for the perfect crystal's volume, in the DFT code (2 atoms): 6 s on 8 vCPUs (AMD EPYC).", "RPBE single points on r²SCAN's structures, in the DFT code (22 atoms): 110 s on 16 vCPUs (AMD EPYC).", "LDA search for the perfect crystal's volume, in the DFT code (2 atoms): 5 s on 8 vCPUs (AMD EPYC).", "LDA single points on r²SCAN's structures, in the DFT code (22 atoms): 240 s on 16 vCPUs (Intel Xeon)."]}